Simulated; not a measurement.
{"series": "The slip by 1/6[1 1 -2] on (1 1 1), in the glide set in zinc-blende CdTe, by biaxial strain", "what_changes": "the biaxial strain", "about": "These values are gathered from the members' own records, and the series may have further members that aren't given here. A pair of members is compared in the methods that have both. The methods disagree on it if two put it in opposite orders, each by more than any stated margin, and it's otherwise too close to tell if one is within that margin. Signs are counted likewise. A percentage is null where the mean size is within the margin. Agreement between methods doesn't show that they're right.", "quantities": [{"quantity": "the highest energy on the straight path, in mJ/m²", "methods_and_checks": [{"for": ["−2% of biaxial strain", "+2% of biaxial strain"], "about": "r²SCAN relaxed a member in the DFT code, with plane waves and PAW, and any other functional is a single point on that structure, scaled to its own volume but for HSE06 and TASK. The strain lies in the fault's plane, and the crystal is free along the normal. The energy of slip hasn't been checked against measurements. The effect of strain or of carriers hasn't been checked against measurements."}, {"for": ["none"], "about": "r²SCAN relaxed a member in the DFT code, with plane waves and PAW, and any other functional is a single point on that structure, scaled to its own volume but for HSE06 and TASK. The energy of slip hasn't been checked against measurements."}], "members": [{"member": "−2% of biaxial strain", "r2SCAN": 539.0, "HSE06": 531.0, "PBEsol": 576.0, "LDA": 636.0}, {"member": "none", "r2SCAN": 503.0, "HSE06": 492.0, "PBEsol": 541.0, "LDA": 600.0}, {"member": "+2% of biaxial strain", "r2SCAN": 460.0, "HSE06": 448.0, "PBEsol": 499.0, "LDA": 557.0}], "agreement": {"margin": 5.0, "all methods": {"on_each_member's_sign": {"agree": 3, "disagree": 0}, "on_each_pair's_order": {"agree": 3, "disagree": 0}}, "HSE06 against r2SCAN": {"on_each_member's_sign": {"agree": 3, "disagree": 0}, "on_each_pair's_order": {"agree": 3, "disagree": 0}, "mean_difference": -10.3, "mean_absolute_difference_as_percent_of_the_mean_size": 2.1, "mean_absolute_difference_in_changes_between_members_as_percent_of_their_mean_size": 5.1}, "PBEsol against r2SCAN": {"on_each_member's_sign": {"agree": 3, "disagree": 0}, "on_each_pair's_order": {"agree": 3, "disagree": 0}, "mean_difference": 38.0, "mean_absolute_difference_as_percent_of_the_mean_size": 7.6, "mean_absolute_difference_in_changes_between_members_as_percent_of_their_mean_size": 2.5}, "LDA against r2SCAN": {"on_each_member's_sign": {"agree": 3, "disagree": 0}, "on_each_pair's_order": {"agree": 3, "disagree": 0}, "mean_difference": 97.0, "mean_absolute_difference_as_percent_of_the_mean_size": 19.4, "mean_absolute_difference_in_changes_between_members_as_percent_of_their_mean_size": 0.0}}}]}